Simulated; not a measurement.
{"material": "amorphous Si₇₇Al₂₃ oxynitride with 8% N", "family": "silicate, aluminate and oxynitride glasses", "design": {"Al": 23, "Mg": 0, "Sr": 0, "La": 0, "Y": 0, "Sc": 0, "Ta": 0, "Ti": 0, "nitrogen": 8}, "nominal_atomic_percent": {"Si": 27.38, "Al": 8.18, "O": 59.29, "N": 5.16}, "method": "One small cell of this glass, which a learned potential quenched from the melt. r²SCAN in the DFT code relaxed the atoms without spin, in a cell whose volume the potential had set, and HSE06 was run on the result. A gap lies between a cell's highest filled and lowest empty levels at Γ, so tail and defect states count. The formation energy is from the elements' crystals and O₂ and N₂ molecules, with no correction. The quench is many orders of magnitude faster than any real melt's, and the glass has no hydrogen or pores, so a deposited film may be denser or lighter. This composition may crystallise, unmix or lose nitrogen when it is really melted.", "check_against_measurements": "None of these values has been checked against measurements.", "atoms_in_the_cell": {"Al": 6, "N": 4, "O": 47, "Si": 22}, "shows_crystalline_order": false, "formation_energy_ev_per_atom": -2.744, "r2scan_gap_ev": 4.465, "hse06_gap_ev": 5.433, "relaxation": {"converged": true, "steps": 7, "energy_change_ev": -0.106, "largest_force_left_ev_per_angstrom": 0.057}, "structure_from_the_learned_potential": {"cubic_cell_side_angstrom": 10.387, "positions_angstrom": {"Al": [[2.685, 5.518, 9.623], [0.799, 7.269, 0.264], [3.582, 8.56, 9.407], [7.756, 3.855, 1.207], [2.187, 2.817, 0.904], [1.121, 8.067, 6.313]], "N": [[7.878, 8.346, 0.759], [9.221, 0.464, 10.366], [8.432, 2.005, 8.102], [1.352, 1.97, 9.818]], "O": [[9.574, 6.343, 4.089], [8.936, 2.816, 0.207], [1.25, 7.797, 4.595], [4.707, 7.25, 5.478], [2.591, 4.611, 0.872], [0.6, 2.635, 6.876], [6.044, 5.765, 7.062], [5.761, 8.609, 2.656], [3.441, 3.834, 3.111], [8.507, 2.714, 5.835], [6.848, 6.6, 9.321], [6.312, 1.001, 4.283], [1.534, 5.46, 3.281], [2.718, 8.48, 6.864], [3.745, 6.581, 2.376], [4.056, 1.972, 4.94], [0.619, 6.655, 7.206], [8.154, 8.414, 3.556], [3.829, 2.175, 10.356], [6.519, 1.314, 9.904], [8.01, 0.011, 6.221], [3.058, 2.164, 7.771], [2.425, 7.28, 9.857], [4.77, 9.878, 5.941], [7.581, 2.84, 2.636], [2.614, 3.892, 5.748], [8.263, 9.132, 8.479], [5.377, 1.599, 1.914], [0.003, 9.321, 6.766], [8.342, 7.814, 6.111], [6.026, 6.421, 1.378], [0.548, 5.722, 9.79], [7.571, 0.193, 2.239], [0.739, 2.223, 1.776], [6.167, 3.657, 0.425], [4.504, 8.402, 0.459], [6.035, 1.671, 6.712], [0.637, 7.391, 1.968], [3.176, 10.217, 9.135], [8.315, 5.473, 0.918], [4.323, 5.588, 9.065], [6.999, 6.208, 4.615], [4.849, 7.977, 8.054], [5.017, 4.572, 4.982], [9.536, 4.536, 7.776], [10.34, 8.494, 9.891], [1.87, 4.537, 8.183]], "Si": [[10.354, 1.711, 0.416], [4.927, 7.547, 1.728], [6.757, 1.474, 2.811], [5.226, 0.984, 5.471], [0.64, 6.829, 3.481], [8.925, 9.188, 9.993], [5.532, 6.411, 8.436], [9.439, 3.035, 7.159], [7.652, 1.528, 6.639], [4.252, 8.441, 6.482], [7.36, 6.69, 0.482], [3.804, 3.552, 4.696], [2.869, 5.224, 2.44], [8.292, 7.191, 4.603], [2.791, 1.364, 9.177], [0.394, 5.467, 8.196], [8.122, 1.591, 9.687], [5.465, 2.225, 0.422], [2.066, 3.253, 7.108], [8.812, 9.159, 6.927], [5.694, 5.936, 5.501], [7.332, 8.988, 2.29]]}}, "structure_relaxed_by_dft": {"cubic_cell_side_angstrom": 10.387, "positions_angstrom": {"Al": [[2.646, 5.547, 9.628], [0.772, 7.278, 0.263], [3.6, 8.558, 9.429], [7.779, 3.865, 1.197], [2.173, 2.824, 0.927], [1.099, 8.112, 6.296]], "N": [[7.886, 8.322, 0.761], [9.236, 0.441, 10.376], [8.438, 1.993, 8.1], [1.357, 1.945, 9.859]], "O": [[9.554, 6.337, 4.099], [8.954, 2.792, 0.196], [1.206, 7.848, 4.578], [4.696, 7.274, 5.469], [2.571, 4.616, 0.89], [0.602, 2.612, 6.897], [5.999, 5.742, 7.064], [5.765, 8.586, 2.657], [3.408, 3.813, 3.101], [8.528, 2.713, 5.837], [6.832, 6.602, 9.319], [6.359, 1.008, 4.282], [1.548, 5.495, 3.329], [2.704, 8.538, 6.835], [3.755, 6.57, 2.363], [4.093, 1.974, 4.912], [0.633, 6.658, 7.179], [8.159, 8.405, 3.557], [3.832, 2.183, 10.385], [6.537, 1.309, 9.934], [8.009, 0.023, 6.213], [3.072, 2.155, 7.791], [2.408, 7.313, 9.875], [4.788, 9.897, 5.935], [7.619, 2.82, 2.603], [2.614, 3.856, 5.743], [8.219, 9.178, 8.481], [5.39, 1.604, 1.926], [10.362, 9.333, 6.801], [8.333, 7.814, 6.121], [6.078, 6.385, 1.419], [0.592, 5.709, 9.769], [7.572, 0.175, 2.224], [0.726, 2.25, 1.808], [6.187, 3.662, 0.417], [4.566, 8.348, 0.439], [6.054, 1.703, 6.686], [0.59, 7.382, 1.962], [3.191, 10.222, 9.175], [8.36, 5.468, 0.86], [4.302, 5.592, 9.107], [6.982, 6.212, 4.607], [4.811, 7.963, 8.043], [4.979, 4.607, 4.946], [9.54, 4.536, 7.773], [10.3, 8.44, 9.804], [1.881, 4.54, 8.157]], "Si": [[10.344, 1.706, 0.456], [4.963, 7.511, 1.726], [6.784, 1.465, 2.797], [5.26, 0.988, 5.457], [0.607, 6.85, 3.487], [8.911, 9.17, 9.982], [5.507, 6.405, 8.444], [9.444, 3.036, 7.167], [7.667, 1.535, 6.634], [4.234, 8.462, 6.471], [7.366, 6.675, 0.474], [3.798, 3.545, 4.685], [2.856, 5.234, 2.457], [8.28, 7.194, 4.615], [2.788, 1.361, 9.2], [0.402, 5.476, 8.167], [8.134, 1.572, 9.686], [5.484, 2.231, 0.437], [2.068, 3.233, 7.12], [8.789, 9.17, 6.931], [5.674, 5.96, 5.499], [7.335, 8.97, 2.291]]}}, "run_times": ["a learned potential's quench at 7 K/ps in LAMMPS, 4 melts to a run, 4 runs (397 to 402 atoms): 2,805 to 4,195 s each on 4 vCPUs (AMD EPYC, Intel Xeon).", "a learned potential's quench of 6 small cells in LAMMPS (79 atoms): 268 s on 4 vCPUs (AMD EPYC).", "r²SCAN relaxation, 6 runs (79 to 81 atoms): 24 to 78 s each on 16 vCPUs (Intel Xeon).", "r²SCAN single point, 6 runs (79 to 81 atoms): 7 to 20 s each on 16 vCPUs (Intel Xeon).", "HSE06 single point, 6 runs (79 to 81 atoms): 25 to 47 s each on 16 vCPUs (Intel Xeon)."]}